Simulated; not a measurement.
{"formula": "Sr4Ag3Au5", "space_group": "Pm", "property": "Bader charges", "method": {"name": "r²SCAN, with Bader's analysis of the density", "program": "our DFT code", "known_error": "In our tests on over 100 crystals, our DFT code's and VASP's mean charges of an element differed by 0.01 e in the median, and by about 0.3 e at most, in perchlorates, where our DFT code's match a calculation with all the electrons."}, "notes": ["Sites are numbered by element in the order of the structure's list, and are given only where an element's atoms differ by 0.05 e or more.", "A Bader charge is not an oxidation state: in a salt it's usually smaller, and in an alloy it also counts how the atoms share the space.", "Our own script averages the atoms' charges, and gives any maximum of the density on a bond between two like atoms of a non-metal or metalloid to those atoms.", "Electrons between the atoms, as in an electride, count as an atom's unless the density has a maximum there.", "The values leave out spin–orbit coupling."], "values": {"mean_charges_e": {"Sr": 1.42, "Ag": -0.38, "Au": -0.91}, "charges_of_unlike_sites_e": {"Au1": -0.88, "Au2": -1.0, "Au3": -0.77, "Au4": -0.93, "Au5": -0.97}, "mean_basin_volumes_Å3": {"Sr": 19.3, "Ag": 24.5, "Au": 29.5}}, "structure": {"cell": {"a": 7.573, "b": 4.759, "c": 8.276, "beta": 90.48}, "sites": [["Sr", "1a", 0, 0, 0], ["Sr", "1a", 0.4944, 0, 0.0834], ["Sr", "1b", 0.0078, 0.5, 0.5773], ["Sr", "1b", 0.5043, 0.5, 0.4917], ["Ag", "1a", 0.3204, 0, 0.7052], ["Ag", "1a", 0.8131, 0, 0.3712], ["Ag", "1b", 0.6871, 0.5, 0.8695], ["Au", "1a", 0.2109, 0, 0.3834], ["Au", "1a", 0.7162, 0, 0.6964], ["Au", "1b", 0.2029, 0.5, 0.2027], ["Au", "1b", 0.2902, 0.5, 0.8738], ["Au", "1b", 0.7873, 0.5, 0.1959]], "relaxed_in": "r²SCAN", "starting_structure": "a guess, made by putting other elements into another crystal's structure, and relaxing or resizing it with learned potentials"}, "ground_state": {"method": "r²SCAN", "program": "our DFT code", "energy_above_hull_meV_per_atom": 0, "magnetic_order": "none"}, "run_times": {"this_property": ["Our DFT code, r²SCAN single point with Bader charges (12 atoms, 288 k-points): 26 s on 16 vCPUs (AMD EPYC)."]}}